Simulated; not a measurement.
{"material": "perovskite KTaO₃ with 1 Nb for Ta in 8 formula units, stress-free", "wanted": "its energy against competing phases", "series": ["perovskite KTaO₃ with n times 1 Nb for Ta, with its cations in a quasi-random order, stress-free: the share changes"], "method": "Plane-wave PAW DFT in VASP 6.6.1 (a patched build, r10), at 0 K and without spin, in a neutral periodic cell, K₈Ta₇NbO₂₄. It has a cutoff of 600 eV, mostly the GW potentials, a correction for Pulay stress, and 8 k-points, moved a quarter of a step off Γ. The learned potential PET-MAD searched for distortions from 34 shaken starts, and PBEsol relaxed its lowest minimum. Each functional relaxed the atoms and the lattice itself, and went on downhill wherever a vibration at Γ was unstable, alone or with a strain, whose stiffness was taken from the learned potential. So only distortions with this cell's period were tried. Each other phase has its own search and relaxations, in a cell and on a k-mesh of its own. HSE06's energies are for the r²SCAN+rVV10 structures, as PBEsol's on a fine k-mesh plus the hybrid's change from it on a coarse one.", "definitions": "A formula unit is that of the undoped host, KTaO₃, with its share of any added or missing atoms. Energies have no zero-point or thermal part, and no surfaces. A cell's framework is the bonds of the cations on Ta's sites, up to 1.3 times each one's mean length. The cell counts as its phase while it keeps most of the ideal framework's bonds, gains few others, and keeps roughly its shape, so it may be tilted, distorted, or rebuilt around a dopant. Coordinations are Hoppe's effective ones. Other compounds of these elements, which weren't tried, may lie lower.", "known_errors": ["These energies have no check against measurements for such oxides.", "In four cases, finer k-meshes moved these energies by up to 1.5 meV per formula unit (6% of that difference), and HSE06's by up to 4 meV (1% of that one).", "A doped cell is one arrangement, and not an average over them. So the arrangement, and the cell's shape, can decide the sign of a change, and of a trend with the share.", "The learned potential slightly favours polar forms. Of the first 135 cells that were searched again from another seed, two ended lower, by 1 and 4 meV per formula unit. "], "a_formula_unit_could_split_into": {"perovskite KTaO₃": 0.875, "perovskite KNbO₃": 0.125}, "its energy over the compounds into which it could split, in meV per formula unit": {"r²SCAN+rVV10": 4.4, "PBEsol": 3.4, "LDA": 1.6, "HSE06": 6.6, "methods_agree_on_the_sign": "yes"}, "each_phase_in_r²SCAN+rVV10": {"perovskite": {"space_group": "R3m", "a_b_c_A": [3.984, 3.984, 3.984], "volume_per_formula_unit_A3": 63.21, "mean_bond_A_and_coordination": {"K": [2.817, 12.0], "Ta": [1.991, 6.0], "Nb": [1.988, 5.9]}, "framework's_bonds": {"ideal": 48, "lost": 0, "new": 0}, "largest_shift_from_an_ideal_site_A": 0.07, "HSE06_gap_eV": 3.47}, "perovskite KTaO₃": {"space_group": "Pm-3m", "a_b_c_A": [3.982, 3.982, 3.982], "volume_per_formula_unit_A3": 63.14, "mean_bond_A_and_coordination": {"K": [2.816, 12.0], "Ta": [1.991, 6.0]}, "framework's_bonds": {"ideal": 24, "lost": 0, "new": 0}, "largest_shift_from_an_ideal_site_A": 0.0, "HSE06_gap_eV": 3.58}, "perovskite KNbO₃": {"space_group": "R3m", "a_b_c_A": [4.007, 4.007, 4.006], "volume_per_formula_unit_A3": 64.34, "mean_bond_A_and_coordination": {"K": [2.828, 11.8], "Nb": [1.969, 5.4]}, "framework's_bonds": {"ideal": 24, "lost": 0, "new": 0}, "largest_shift_from_an_ideal_site_A": 0.18, "HSE06_gap_eV": 3.57}}, "run_times": ["a search with the learned potential PET-MAD, 3 runs (20 to 40 atoms): 94 to 183 s each on 16 vCPUs (AMD EPYC).", "PBEsol permittivity and Born charges by perturbation theory in Quantum ESPRESSO (40 atoms): 2,181 s on 32 vCPUs (AMD EPYC).", "PBEsol forces on displaced atoms in Quantum ESPRESSO, 3 runs (40 atoms): 480 to 600 s each on 32 vCPUs (AMD EPYC)."]}